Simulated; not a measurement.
{"film": "amorphous In–Ga–Zn oxide (In:Ga:Zn = 3:1:1)", "defect": "one added Cl", "method": "Plane-wave PAW DFT in our DFT code, at the one k-point (¼, ¼, ¼) and at the film's own fixed lattice. r²SCAN found the structures, with the middle of a smooth cutoff at 330 eV in the searches and then at 540 eV. HSE06, DD-PBE0 and HISS are single points at those structures, at 510 eV. DD-PBE0 has 1/ε∞ = 0.26 of exact exchange, by the film's calculated ε∞, and HISS is a double range-separated hybrid. An even number of electrons was relaxed without spin, and then tested for a lower magnetic state in r²SCAN, but not in the hybrids. \"HSE06, relaxed\" is no single point, but has each structure converged again in HSE06. At each charge DFT relaxed starting structures about the site. Where a first round of those gave a form of the wanted sort, with an even number of electrons, a learned potential proposed more. The lowest form of that sort was taken, which needn't be the lowest in the cell. Where hops were searched, it then settled, step by step, into any lower minimum that it reaches with its charge kept, either over less than 0.2 eV or, if that minimum is no hop away, by a way no higher than its lowest hop. The film wasn't annealed about it. Only the ion Cl⁻ was searched, between the film's atoms or in the place of an O that it pushes out. The first starts lay within about 3.5 Å of the chosen O, and were followed wherever they relaxed to. A hop moves the defect by over 1.5 Å, or changes which anions are bonded to each other. It keeps its charge all the way, and in r²SCAN has a barrier back of at least 0.15 eV. Ways on which the charge leaves for a band weren't aimed at, and don't count. A move of under 2.5 Å counts only if the ion both loses a metal and gains one. Changing places with an O was hardly searched. A hop may only cross the void that it's in, and leaving that can take several times as much, so the lowest doesn't show how mobile it is. A hop's barrier is r²SCAN's highest saddle over the start, with no zero-point energy or correction for images. Where it has several, those within 0.1 eV of that one were tested too, and some lower ones, as where its prefactor is large. Its rate adds the waiting time over any of them that lengthens the wait by a quarter or more in some method. An untested one may still be the slowest. A rate is along that one way, and counts no time in any minimum but the start. A hop's end may fall further. A single hop may be undone, so these aren't the activation energies of diffusion. Rates are from harmonic transition-state theory with quantum modes and no thermal expansion, times Skodje and Truhlar's tunnelling factor for a parabolic barrier. A prefactor is one saddle's rate divided by exp(−barrier/kT), so it includes the zero-point energy, which the barrier leaves out. Every method's rate has r²SCAN's prefactor, in which any other mode within 15 cm⁻¹ of zero counts as 15. A hop is a site's lowest of its sort in r²SCAN, even where the defect would sooner ionise. A site has no value where none of that sort was converged, and may have none where its search suggests a lower one, so those that have one needn't be typical. Nor has it one in a method in which the hop is shallow, with a filled level at its start or a counted saddle over the conduction edge or within 0.3 eV of it. Of a site's hops that end with the same sort of bonds among anions, only the lowest counts, and none does where a lower way was left unjoined. Two sites that lead to one form and hop count once. Each quantity is over the sites that have it in all the methods shown, if there are at least four, and a method that lacks over a fifth of its sites isn't shown. Any groups are by the metals about the defect's anion at the start.", "film's_making": "The film is modelled by 8 cubic, periodic and stoichiometric cells of 168 atoms, with no surface and no hydrogen of their own. A learned potential cooled each from a melt, at 10 K/ps from 1,900 to 700 K, at no pressure. r²SCAN relaxed the cells to zero pressure, though a cube keeps a shear stress of about 1 GPa, and aged them: it put a vacancy (neutral, and +2) or a proton at each O, or a hydride beside each metal atom, relaxed, undid that and relaxed again, and kept any form that was over 0.04 eV lower with no O–O or metal–metal bond. A wider search can still find lower ones. A sputtered or ALD film isn't made so, and its structure may differ.", "known_errors": {"hops": "At 14 sites of seven such defects in two compositions, r²SCAN's search was repeated with about twice the starts and paths. Two, of F and Cl in an O's place, found lower starts and hadn't ended. Of the others' 14 lowest barriers, eight stayed within 0.05 eV, and six fell, by 3 to 23%, so a lower hop is often missed. Converged again in cells four times as large, in r²SCAN at the lower cutoff, 13 barriers moved by 0.06 eV (root mean square; 4% of their mean), and one of them by about 20%. Another, which moves 26 atoms, didn't converge there. At the same structures, 94 r²SCAN barriers, none of them O₂'s, differed in VASP by 0.05 eV (root mean square; 4% of their mean), and the oxide ion's by 9%. Against the RPA at the same structures, 131 barriers of F, Cl, N₂ and the oxide ion differed by 8% in r²SCAN, 4% in HSE06, 5% in DD-PBE0 and 14% in HISS (root mean squares, over their mean of 1.3 eV). These defects' prefactors weren't tested, and nor was the harmonic approximation."}, "lab_check": {"hops": "We know of no measured barrier or rate that is surely this defect's, so these values are unchecked."}, "density_g/cm³": 6.27, "sites": "8 in 8 cells, each an O that was chosen at random, apart from its cell's others", "sites_at_which_a_hop_was_found,_by_charge": {"−1": 8}, "the barrier of the lowest hop found at charge −1 (Cl moves to another place), in eV": {"sites": 8, "mean": {"r²SCAN": 1.08, "HSE06": 1.04, "DD-PBE0": 1.04, "HISS": 1.04, "HSE06, relaxed": 1.04}, "standard_deviation": {"r²SCAN": 0.47, "HSE06": 0.51, "DD-PBE0": 0.52, "HISS": 0.6, "HSE06, relaxed": 0.5}, "least": {"r²SCAN": 0.53, "HSE06": 0.41, "DD-PBE0": 0.4, "HISS": 0.31, "HSE06, relaxed": 0.43}, "most": {"r²SCAN": 1.81, "HSE06": 1.83, "DD-PBE0": 1.85, "HISS": 2.02, "HSE06, relaxed": 1.79}}, "log10 of the rate per second of the lowest hop found at charge −1 (Cl moves to another place), at 100 °C": {"sites": 7, "mean": {"r²SCAN": -1.2, "HSE06": -0.7, "DD-PBE0": -0.7, "HISS": -0.6, "HSE06, relaxed": -0.6}, "standard_deviation": {"r²SCAN": 7.0, "HSE06": 7.6, "DD-PBE0": 7.7, "HISS": 8.9, "HSE06, relaxed": 7.4}}, "log10 of the rate per second of the lowest hop found at charge −1 (Cl moves to another place), at 250 °C": {"sites": 7, "mean": {"r²SCAN": 2.8, "HSE06": 3.2, "DD-PBE0": 3.2, "HISS": 3.3, "HSE06, relaxed": 3.3}, "standard_deviation": {"r²SCAN": 5.0, "HSE06": 5.5, "DD-PBE0": 5.5, "HISS": 6.5, "HSE06, relaxed": 5.3}}, "log10 of the rate per second of the lowest hop found at charge −1 (Cl moves to another place), at 400 °C": {"sites": 7, "mean": {"r²SCAN": 5.1, "HSE06": 5.4, "DD-PBE0": 5.4, "HISS": 5.4, "HSE06, relaxed": 5.4}, "standard_deviation": {"r²SCAN": 4.0, "HSE06": 4.3, "DD-PBE0": 4.3, "HISS": 5.1, "HSE06, relaxed": 4.2}}}